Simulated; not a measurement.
{"material": "F-43m BeTe(110) on C2/m Al₂O₃(100)", "family": "junctions of semiconductors and insulators", "design": {"substrate": "Al2O3 C2/m", "film": "BeTe", "fit": 1}, "method": "One abrupt interface between two stoichiometric slabs in vacuum, at 0 K, with the film strained to the substrate. Indices are on the axes of each space group's standard setting. Each crystal was relaxed beforehand in r²SCAN+rVV10 in VASP. The learned potential PET-MAD ranked its faces and endings, and with D3 chose the arrangement, and but for magnetic metals and some other magnets set the film's thinning and inner displacements and each slab's far face, which DFT holds as they are. r²SCAN+rVV10 in our DFT code (PAW, 480 eV, dipole correction) relaxed up to 6 Å on each side of the interface, and the same atoms of each slab alone, for up to three pairs of endings. The values are those of the pair with the highest work of separation less the cost of its two cuts, which is the potential's less what the bare slabs gain in DFT. Band edges are those of the unstrained bulk crystals in HSE06, plus any spin–orbit shift from r²SCAN in VASP, lined up by the atoms' potentials in each slab's middle, and followed to the interface along any field there.", "check_against_measurements": {"summary": "The valence offsets were compared with published measurements on 103 pairs, whatever face was measured, and the conduction offsets on 40, many of them derived from measured gaps. They were 0.91 and 0.93 eV off (root mean square). Half of the valence offsets were within 0.38 eV, but 19 missed by over 1 eV, and the worst by 3.9 eV. Sorted afterwards, those with a face that is said to be made neutral by a partly filled plane, or with a warning of a field, did no better than predicting no change, and those with a gap of over 6 eV were about 1.2 eV off. The work and the dipole are unchecked. About a fifth of the library was added after this comparison: most of its magnets, ordered alloys and semimetals, every crystal of over 24 atoms, and those with Pr, Nd or a noble gas.", "properties": {"valence offset": {"bar": "missed, with a mean error in a change of 0.92 eV, against a bar of 0.35 and 1.76 for predicting no change", "least_change_taken_as_resolved": "0.95 eV"}, "conduction offset": {"bar": "missed, with a mean error in a change of 0.70 eV, against a bar of 0.35 and 1.42 for predicting no change", "least_change_taken_as_resolved": "0.95 eV"}}}, "known_limit": "Our DFT code often warns that a k-mesh, which is shifted off Γ, lacks the crystal's symmetry. For 107 bulk crystals with that warning, the HSE06 gaps were within 0.1 eV of VASP's. Its effect on the slabs is untested.", "warnings": ["Nothing tests how far the two crystals would react in time, or whether this interface could be grown. Other faces, endings or oxygen contents can give very different values."], "substrate": {"formula": "Al2O3", "space_group": "C2/m", "lattice_lengths_A": [11.754, 2.903, 5.61], "face": "(100)", "cells_in_the_ending": 1, "outer_planes_before_relaxing": "AlO₂, Al at 0.9 Å, O₂ at 2.0 Å", "on_the_relaxed_bare_face": "each element's outermost atom lies at a depth of 0.0 Å for O and 0.3 Å for Al", "hse06_gap_eV": 6.64, "r2scan_rvv10_gap_without_spin_orbit_coupling_eV": 5.57, "spin_orbit_coupling_included": false, "bare_ionisation_energy_eV": 7.94, "bare_electron_affinity_eV": 1.3}, "film": {"formula": "BeTe", "space_group": "F-43m", "lattice_lengths_A": [5.645, 5.645, 5.645], "face": "(110)", "cells_in_the_ending": 1, "outer_planes_before_relaxing": "BeTe, BeTe at 2.0 Å", "on_the_relaxed_bare_face": "each element's outermost atom lies at a depth of 0.0 Å for Te and 0.7 Å for Be", "note": "The lattice lengths are the unstrained crystal's, and the bare levels the strained film's.", "hse06_gap_eV": 2.38, "r2scan_rvv10_gap_without_spin_orbit_coupling_eV": 2.3, "spin_orbit_coupling_included": true, "bare_ionisation_energy_eV": 5.31, "bare_electron_affinity_eV": 2.93}, "fit": "3 cells of BeTe(110) on 4 of Al₂O₃(100), with [001] along [001], in 65.1 Å² and 220 atoms; the film is strained by −0.6% and −3.0% in the plane and +0.8% along its normal", "values": {"valence_offset_eV": 2.27, "conduction_offset_eV": -1.98, "work_of_separation_J_per_m2": 0.25, "shortest_distance_across_A": 3.38, "interface_dipole_eV": -0.35, "alignment": "straddling (type I), with the lower conduction edge in BeTe and the higher valence edge in BeTe"}, "standard_errors": {}, "definitions": {"valence_offset_eV": "The film's valence edge less the substrate's.", "conduction_offset_eV": "The film's conduction edge less the substrate's.", "work_of_separation_J_per_m2": "The energy to part the interface into two relaxed slabs, with the film still strained.", "shortest_distance_across_A": "The shortest distance between an atom of the substrate and one of the film.", "interface_dipole_eV": "How far joining raises the film's levels against the substrate's, from where a common vacuum level puts them."}, "search": ["the learned potential PET-MAD, with D3's dispersion, relaxed 32 placings, and has a work of separation of 0.24 J/m² for this one", "Al₂O₃ ends, before relaxing and in one cell of its face, in AlO₂, Al at 0.9 Å, O₂ at 2.0 Å", "BeTe ends, before relaxing and in one cell of its face, in BeTe, BeTe at 2.0 Å"], "other_endings": [], "bonding": "shortest distance across 3.38 Å (Te–O, the film's atom first); contacts within 1.17 times their covalent radii and 0.7 Å of both atoms' shortest: none", "structure": {"cell_A": [[0.0, 5.61, 0.0], [-11.611, 0.0, 0.0], [0.0, 0.0, 56.0]], "symbols": "O O Al Al O O Al Al O O O O Al Al O O Al Al O O O O Al Al O O Al Al O O O O Al Al O O Al Al O O O O Al Al O O Al Al O O O O Al Al O O Al Al O O O O Al Al O O Al Al O O O O Al Al O O Al Al O O O O Al Al O O Al Al O O O O Al Al O O Al Al O O O O Al Al O O Al Al O O O O Al Al O O Al Al O O O O Al Al O O Al Al O O O O Al Al O O Al Al O O O O Al Al O O Al Al O O O O Al Al O O Al Al O O Be Te Be Te Be Te Be Te Be Te Be Te Be Te Be Te Be Te Be Te Be Te Be Te Be Te Be Te Be Te Be Te Be Te Be Te Be Te Be Te Be Te Be Te Be Te Be Te Be Te Be Te Be Te Be Te Be Te Be Te", "substrate_atoms": 160, "positions_from_the_learned_potential_A": [[-7.26, 1.14, 6.7], [-7.26, 4.31, 6.73], [-8.71, 5.53, 6.96], [-7.26, 2.72, 7.54], [-8.71, 2.7, 8.56], [-8.71, 5.56, 8.78], [-7.26, 5.52, 9.75], [-8.71, 2.8, 10.44], [-7.26, 3.97, 10.53], [-7.26, 1.45, 10.64], [-8.71, 2.64, 12.39], [-5.81, 0.11, 12.51], [-7.26, 1.28, 12.56], [-8.71, 4.16, 13.32], [-7.26, 4.11, 14.31], [-7.26, 1.41, 14.41], [-8.71, 1.36, 15.4], [-7.26, 4.23, 16.16], [-8.71, 5.41, 16.21], [-5.81, 2.88, 16.33], [-7.26, 4.06, 18.09], [-7.26, 1.53, 18.22], [-8.71, 2.71, 18.26], [-7.26, 5.59, 19.03], [-8.71, 5.54, 20.01], [-8.71, 2.83, 20.12], [-7.26, 2.78, 21.1], [-8.71, 0.05, 21.87], [-7.26, 1.23, 21.91], [-7.26, 4.31, 22.04], [-8.7, 5.49, 23.78], [-5.8, 2.97, 23.9], [-7.25, 4.14, 23.98], [-8.7, 1.42, 24.67], [-7.26, 1.38, 25.65], [-7.25, 4.24, 25.86], [-5.81, 4.22, 26.88], [-7.26, 1.41, 27.47], [-5.81, 2.64, 27.7], [-5.81, 0.18, 27.73], [-4.35, 1.14, 6.7], [-4.35, 4.31, 6.73], [-5.81, 5.53, 6.96], [-4.35, 2.72, 7.54], [-5.81, 2.7, 8.56], [-5.8, 5.56, 8.78], [-4.35, 5.52, 9.75], [-5.8, 2.8, 10.44], [-4.35, 3.97, 10.53], [-4.35, 1.45, 10.64], [-5.81, 2.64, 12.39], [-2.9, 0.11, 12.51], [-4.35, 1.28, 12.56], [-5.81, 4.16, 13.32], [-4.35, 4.11, 14.31], [-4.35, 1.41, 14.41], [-5.81, 1.36, 15.4], [-4.35, 4.23, 16.16], [-5.81, 5.41, 16.21], [-2.9, 2.88, 16.33], [-4.35, 4.06, 18.09], [-4.35, 1.53, 18.22], [-5.81, 2.71, 18.26], [-4.35, 5.59, 19.03], [-5.81, 5.54, 20.01], [-5.81, 2.83, 20.12], [-4.35, 2.78, 21.1], [-5.81, 0.05, 21.87], [-4.35, 1.23, 21.91], [-4.35, 4.31, 22.04], [-5.8, 5.49, 23.79], [-2.91, 2.97, 23.9], [-4.35, 4.15, 23.98], [-5.8, 1.42, 24.69], [-4.35, 1.38, 25.67], [-4.35, 4.24, 25.87], [-2.9, 4.22, 26.87], [-4.35, 1.41, 27.5], [-2.89, 2.64, 27.7], [-2.89, 0.18, 27.73], [-1.45, 1.14, 6.7], [-1.45, 4.31, 6.73], [-2.9, 5.53, 6.96], [-1.45, 2.72, 7.54], [-2.9, 2.7, 8.56], [-2.9, 5.56, 8.78], [-1.45, 5.52, 9.75], [-2.9, 2.8, 10.44], [-1.45, 3.97, 10.53], [-1.45, 1.45, 10.64], [-2.9, 2.64, 12.39], [-0.0, 0.11, 12.51], [-1.45, 1.28, 12.56], [-2.9, 4.16, 13.32], [-1.45, 4.11, 14.31], [-1.45, 1.41, 14.41], [-2.9, 1.36, 15.4], [-1.45, 4.23, 16.16], [-2.9, 5.41, 16.21], [-0.0, 2.88, 16.33], [-1.45, 4.06, 18.09], [-1.45, 1.53, 18.22], [-2.9, 2.71, 18.26], [-1.45, 5.59, 19.03], [-2.9, 5.54, 20.01], [-2.9, 2.83, 20.12], [-1.45, 2.78, 21.1], [-2.9, 0.05, 21.87], [-1.45, 1.23, 21.91], [-1.45, 4.31, 22.04], [-2.91, 5.49, 23.79], [-11.61, 2.98, 23.89], [-1.45, 4.14, 23.97], [-2.91, 1.42, 24.68], [-1.45, 1.38, 25.65], [-1.45, 4.24, 25.86], [-11.61, 4.22, 26.86], [-1.44, 1.41, 27.46], [-11.6, 2.64, 27.67], [-11.6, 0.18, 27.7], [-10.16, 1.14, 6.7], [-10.16, 4.31, 6.73], [-11.61, 5.53, 6.96], [-10.16, 2.72, 7.54], [-11.61, 2.7, 8.56], [-11.61, 5.56, 8.78], [-10.16, 5.52, 9.75], [-11.61, 2.8, 10.44], [-10.16, 3.97, 10.53], [-10.16, 1.45, 10.64], [-11.61, 2.64, 12.39], [-8.71, 0.11, 12.51], [-10.16, 1.28, 12.56], [0.0, 4.16, 13.32], [-10.16, 4.11, 14.31], [-10.16, 1.41, 14.41], [0.0, 1.36, 15.4], [-10.16, 4.23, 16.16], [0.0, 5.41, 16.21], [-8.71, 2.88, 16.33], [-10.16, 4.06, 18.09], [-10.16, 1.53, 18.22], [0.0, 2.71, 18.26], [-10.16, 5.59, 19.03], [0.0, 5.54, 20.01], [0.0, 2.83, 20.12], [-10.16, 2.78, 21.1], [0.0, 0.05, 21.87], [-10.16, 1.23, 21.91], [-10.16, 4.31, 22.04], [-0.0, 5.49, 23.78], [-8.7, 2.97, 23.89], [-10.16, 4.14, 23.97], [-0.0, 1.42, 24.67], [-10.16, 1.38, 25.63], [-10.16, 4.24, 25.85], [-8.71, 4.22, 26.86], [-10.16, 1.41, 27.44], [-8.72, 2.64, 27.68], [-8.72, 0.18, 27.71], [-8.13, 2.79, 48.63], [-6.19, 3.92, 49.3], [-6.19, 5.16, 47.18], [-8.13, 0.99, 47.09], [-8.13, 2.38, 45.09], [-6.19, 3.81, 45.12], [-6.19, 5.17, 43.11], [-8.13, 0.99, 43.11], [-8.13, 2.37, 41.09], [-6.19, 3.8, 41.09], [-6.19, 5.17, 39.08], [-8.13, 0.99, 39.08], [-8.13, 2.37, 37.07], [-6.19, 3.8, 37.07], [-6.19, 5.18, 35.08], [-8.13, 1.0, 35.06], [-8.12, 2.36, 33.01], [-6.19, 3.79, 33.08], [-6.19, 5.56, 31.52], [-8.12, 1.11, 30.92], [-0.38, 2.79, 48.63], [-10.06, 3.92, 49.3], [-10.06, 5.16, 47.18], [-0.39, 0.99, 47.09], [-0.39, 2.38, 45.09], [-10.06, 3.81, 45.12], [-10.06, 5.17, 43.11], [-0.39, 0.99, 43.11], [-0.39, 2.37, 41.09], [-10.06, 3.8, 41.09], [-10.06, 5.17, 39.08], [-0.39, 0.99, 39.08], [-0.39, 2.37, 37.07], [-10.06, 3.8, 37.07], [-10.06, 5.18, 35.08], [-0.39, 1.0, 35.06], [-0.39, 2.36, 33.01], [-10.06, 3.8, 33.08], [-10.06, 5.57, 31.51], [-0.39, 1.11, 30.93], [-4.25, 2.79, 48.63], [-2.32, 3.92, 49.3], [-2.32, 5.16, 47.18], [-4.26, 0.99, 47.09], [-4.26, 2.38, 45.09], [-2.32, 3.81, 45.12], [-2.32, 5.17, 43.11], [-4.26, 0.99, 43.11], [-4.26, 2.37, 41.09], [-2.32, 3.8, 41.09], [-2.32, 5.17, 39.08], [-4.26, 0.99, 39.08], [-4.26, 2.37, 37.07], [-2.32, 3.8, 37.07], [-2.32, 5.18, 35.08], [-4.26, 1.0, 35.06], [-4.26, 2.36, 32.99], [-2.33, 3.79, 33.08], [-2.33, 5.56, 31.52], [-4.26, 1.1, 30.9]], "relaxed_positions_A": [[-7.26, 1.14, 6.7], [-7.26, 4.31, 6.73], [-8.71, 5.53, 6.96], [-7.26, 2.72, 7.54], [-8.71, 2.7, 8.56], [-8.71, 5.56, 8.78], [-7.26, 5.52, 9.75], [-8.71, 2.8, 10.44], [-7.26, 3.97, 10.53], [-7.26, 1.45, 10.64], [-8.71, 2.64, 12.39], [-5.81, 0.11, 12.51], [-7.26, 1.28, 12.56], [-8.71, 4.16, 13.32], [-7.26, 4.11, 14.31], [-7.26, 1.41, 14.41], [-8.71, 1.36, 15.4], [-7.26, 4.23, 16.16], [-8.71, 5.41, 16.21], [-5.81, 2.88, 16.33], [-7.26, 4.06, 18.09], [-7.26, 1.53, 18.22], [-8.71, 2.71, 18.26], [-7.26, 5.59, 19.03], [-8.71, 5.54, 20.01], [-8.71, 2.83, 20.12], [-7.26, 2.78, 21.1], [-8.71, 0.05, 21.87], [-7.26, 1.23, 21.91], [-7.26, 4.31, 22.04], [-8.7, 5.49, 23.79], [-5.8, 2.97, 23.91], [-7.25, 4.14, 23.98], [-8.7, 1.42, 24.68], [-7.26, 1.38, 25.66], [-7.25, 4.24, 25.86], [-5.81, 4.22, 26.88], [-7.26, 1.41, 27.48], [-5.81, 2.64, 27.71], [-5.81, 0.18, 27.74], [-4.35, 1.14, 6.7], [-4.35, 4.31, 6.73], [-5.81, 5.53, 6.96], [-4.35, 2.72, 7.54], [-5.81, 2.7, 8.56], [-5.8, 5.56, 8.78], [-4.35, 5.52, 9.75], [-5.8, 2.8, 10.44], [-4.35, 3.97, 10.53], [-4.35, 1.45, 10.64], [-5.81, 2.64, 12.39], [-2.9, 0.11, 12.51], [-4.35, 1.28, 12.56], [-5.81, 4.16, 13.32], [-4.35, 4.11, 14.31], [-4.35, 1.41, 14.41], [-5.81, 1.36, 15.4], [-4.35, 4.23, 16.16], [-5.81, 5.41, 16.21], [-2.9, 2.88, 16.33], [-4.35, 4.06, 18.09], [-4.35, 1.53, 18.22], [-5.81, 2.71, 18.26], [-4.35, 5.59, 19.03], [-5.81, 5.54, 20.01], [-5.81, 2.83, 20.12], [-4.35, 2.78, 21.1], [-5.81, 0.05, 21.87], [-4.35, 1.23, 21.91], [-4.35, 4.31, 22.04], [-5.8, 5.49, 23.8], [-2.91, 2.97, 23.91], [-4.35, 4.14, 23.99], [-5.8, 1.42, 24.7], [-4.35, 1.38, 25.68], [-4.35, 4.24, 25.87], [-2.9, 4.22, 26.88], [-4.35, 1.41, 27.51], [-2.89, 2.64, 27.7], [-2.89, 0.18, 27.73], [-1.45, 1.14, 6.7], [-1.45, 4.31, 6.73], [-2.9, 5.53, 6.96], [-1.45, 2.72, 7.54], [-2.9, 2.7, 8.56], [-2.9, 5.56, 8.78], [-1.45, 5.52, 9.75], [-2.9, 2.8, 10.44], [-1.45, 3.97, 10.53], [-1.45, 1.45, 10.64], [-2.9, 2.64, 12.39], [0.0, 0.11, 12.51], [-1.45, 1.28, 12.56], [-2.9, 4.16, 13.32], [-1.45, 4.11, 14.31], [-1.45, 1.41, 14.41], [-2.9, 1.36, 15.4], [-1.45, 4.23, 16.16], [-2.9, 5.41, 16.21], [0.0, 2.88, 16.33], [-1.45, 4.06, 18.09], [-1.45, 1.53, 18.22], [-2.9, 2.71, 18.26], [-1.45, 5.59, 19.03], [-2.9, 5.54, 20.01], [-2.9, 2.83, 20.12], [-1.45, 2.78, 21.1], [-2.9, 0.05, 21.87], [-1.45, 1.23, 21.91], [-1.45, 4.31, 22.04], [-2.91, 5.49, 23.79], [-11.61, 2.98, 23.9], [-1.45, 4.14, 23.98], [-2.91, 1.42, 24.7], [-1.45, 1.38, 25.65], [-1.46, 4.24, 25.86], [-11.61, 4.22, 26.86], [-1.45, 1.41, 27.47], [-11.6, 2.64, 27.67], [-11.6, 0.18, 27.7], [-10.16, 1.14, 6.7], [-10.16, 4.31, 6.73], [-11.61, 5.53, 6.96], [-10.16, 2.72, 7.54], [-11.61, 2.7, 8.56], [-11.61, 5.56, 8.78], [-10.16, 5.52, 9.75], [-11.61, 2.8, 10.44], [-10.16, 3.97, 10.53], [-10.16, 1.45, 10.64], [-11.61, 2.64, 12.39], [-8.71, 0.11, 12.51], [-10.16, 1.28, 12.56], [0.0, 4.16, 13.32], [-10.16, 4.11, 14.31], [-10.16, 1.41, 14.41], [0.0, 1.36, 15.4], [-10.16, 4.23, 16.16], [0.0, 5.41, 16.21], [-8.71, 2.88, 16.33], [-10.16, 4.06, 18.09], [-10.16, 1.53, 18.22], [0.0, 2.71, 18.26], [-10.16, 5.59, 19.03], [0.0, 5.54, 20.01], [0.0, 2.83, 20.12], [-10.16, 2.78, 21.1], [0.0, 0.05, 21.87], [-10.16, 1.23, 21.91], [-10.16, 4.31, 22.04], [-0.0, 5.49, 23.79], [-8.7, 2.98, 23.9], [-10.16, 4.14, 23.97], [-0.0, 1.42, 24.68], [-10.16, 1.38, 25.63], [-10.16, 4.24, 25.85], [-8.71, 4.22, 26.86], [-10.16, 1.41, 27.45], [-8.72, 2.64, 27.68], [-8.72, 0.18, 27.7], [-8.12, 2.79, 48.65], [-6.19, 3.93, 49.31], [-6.19, 5.16, 47.2], [-8.13, 1.0, 47.1], [-8.13, 2.38, 45.1], [-6.19, 3.81, 45.13], [-6.19, 5.18, 43.12], [-8.13, 1.0, 43.12], [-8.13, 2.37, 41.11], [-6.19, 3.8, 41.11], [-6.19, 5.18, 39.1], [-8.13, 1.0, 39.1], [-8.13, 2.37, 37.09], [-6.19, 3.8, 37.09], [-6.19, 5.18, 35.1], [-8.13, 1.0, 35.07], [-8.12, 2.36, 33.02], [-6.19, 3.79, 33.09], [-6.19, 5.53, 31.51], [-8.11, 1.11, 30.92], [-0.38, 2.79, 48.65], [-10.06, 3.93, 49.31], [-10.06, 5.16, 47.2], [-0.38, 1.0, 47.1], [-0.39, 2.38, 45.1], [-10.06, 3.81, 45.13], [-10.06, 5.18, 43.12], [-0.39, 1.0, 43.12], [-0.39, 2.37, 41.11], [-10.06, 3.8, 41.11], [-10.06, 5.18, 39.1], [-0.39, 1.0, 39.1], [-0.39, 2.37, 37.09], [-10.06, 3.8, 37.09], [-10.06, 5.18, 35.1], [-0.39, 1.0, 35.07], [-0.39, 2.36, 33.02], [-10.06, 3.79, 33.08], [-10.06, 5.55, 31.5], [-0.4, 1.11, 30.92], [-4.25, 2.79, 48.65], [-2.32, 3.93, 49.31], [-2.32, 5.16, 47.2], [-4.26, 1.0, 47.1], [-4.26, 2.38, 45.1], [-2.32, 3.81, 45.13], [-2.32, 5.18, 43.12], [-4.26, 1.0, 43.12], [-4.26, 2.37, 41.11], [-2.32, 3.8, 41.11], [-2.32, 5.18, 39.1], [-4.26, 1.0, 39.1], [-4.26, 2.37, 37.09], [-2.32, 3.8, 37.09], [-2.32, 5.18, 35.1], [-4.26, 1.0, 35.06], [-4.26, 2.35, 33.01], [-2.33, 3.79, 33.09], [-2.33, 5.54, 31.51], [-4.26, 1.1, 30.9]], "largest_force_eV_per_A": 0.032}, "run_times": ["structure search with the learned potential PET-MAD and D3 (220 atoms): 867 s on 16 vCPUs (AMD EPYC).", "r²SCAN+rVV10 potentials and edges of a bulk crystal in our DFT code, 2 runs (2 to 10 atoms): 4 to 5 s each on 16 vCPUs (AMD EPYC, Intel Xeon).", "HSE06 band edges of a bulk crystal in our DFT code, 2 runs (2 to 10 atoms): 6 to 27 s each on 16 vCPUs (Intel Xeon).", "r²SCAN+rVV10 relaxation of a slab in our DFT code, 3 runs (60 to 220 atoms): 45 to 412 s each on 16 vCPUs (AMD EPYC, Intel Xeon).", "r²SCAN+rVV10 single point of a slab in our DFT code, 3 runs (60 to 220 atoms): 21 to 327 s each on 16 vCPUs (AMD EPYC, Intel Xeon)."]}